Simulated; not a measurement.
{"property": "nucleation of a metal on a surface: a small cluster, flat against heaped", "metal": "Zn", "atoms": 6, "substrate": "bare cubic TaN(100), distorted", "series": ["Zn clusters on bare cubic TaN(100), distorted, by the number of atoms", "Clusters of 6 atoms on bare cubic TaN(100), distorted, by the metal", "Clusters of 6 Zn atoms, by the substrate"], "slab": "The slab was cut from the bulk crystal, with 3 atomic layers. The lowest is held at the bulk's places. Its cell has 96 atoms. Real cubic TaN has vacancies. This perfect, thin slab distorts, which in r²SCAN+rVV10 lifts one top N in four and lowers the energy by about 0.17 eV for each top Ta. That pattern is this cell's, not a measured one, and another functional or an adsorbate can change it. ", "method": "Plane-wave PAW DFT, with a dipole correction, a 3×3 k-mesh and 0.15 eV of Gaussian smearing, from which the energies are extrapolated to none. PBEsol (cutoff 510 eV) chose the structures. r²SCAN+rVV10 (510 eV) and RPBE (510 eV) relaxed those again wherever they give a value, with no wider search. All are on r²SCAN+rVV10's lattice. In the DFT code each final energy had a search for lower electronic states with collinear spins, which doesn't try every magnetic order. There is no spin–orbit, zero-point or thermal term, and no vibrations were calculated. The free atom is in each method's lowest state, which needn't be the real atom's.", "search": "The learned potentials PET-MAD-S v1.6.0 and PET-OMat-S v1.0.0 (with D3) and a third one relaxed 490 random, grown and altered starts, and any that split or came within 4.3 Å of its periodic image was dropped. PBEsol at 450 eV on a 2×2 k-mesh shifted off Γ began to relax 21 of their low structures, and went on with 8, of which 4 had the full settings. A potential also chose some of the relaxations' steps, but every structure here ends on DFT's own forces (at most 0.06 eV/Å, or 0.08 in the other relaxed methods).", "definitions": "A cluster is heaped if an atom sits on top of others, or stands over 1.2 Å above one and clearly further from the slab, so an upright one counts. Any other is called flat, and can be tilted, puckered or even three-dimensional. Either may be a saddle. One under which a bond of the slab has parted counts apart, as reacted. Reactions, alloying and defects weren't searched for. But for their difference, the energies are of the lower of flat and heaped, and a positive binding is a gain.", "known_errors": "This method missed our own marks against measurements. In r²SCAN+rVV10, dimers' binding on metals had a median error of 47% (0.09 eV; always guessing the measured median gives 34%), too strong in 6 of 14, with the right sign in 10 of 11 changes over 0.1 eV. Lone atoms' binding, nearly all on metals, had a median error of 26% (0.53 eV; always guessing the measured median gives 15%), too strong in 21 of 26, with the right sign in 48 of 62 changes over 0.1 eV. Whether the flat cluster of six is the lower gave the observed wetting in 50 of 59 pairs, and wrongly said 'wets' in 9 and 'does not wet' in 0, while guessing that metals alone are wetted gets 50. No nitride, silica or passivated face was among these. A search of twice the effort from another seed, on 25 random pairs of this sort, ended over 0.1 eV lower for 8 of 129 structures and as much higher for 1 (by at most 1.2 eV, or 11% of that one's binding against free atoms). It found 6 forms that the first hadn't, and missed 3. With a denser mesh (and a metal one layer thicker) or a wider sheet, the binding per atom of 12 clusters of four against free atoms moved by at most 0.09 eV (2%). Heaped less flat moved by at most 0.11 eV (10% of its mean size), but for one case whose new search missed the lowest heap, by 2.0 eV.", "doubts": ["Some of these results are doubtful; see the notes after them."], "energies_eV": {"heaped less flat, for the whole cluster (positive if flat is lower)": {"PBEsol": 0.42, "r²SCAN+rVV10": 0.55, "RPBE": 0.32}, "binding per atom, against lone adatoms": {"PBEsol": 0.48, "r²SCAN+rVV10": 0.46, "RPBE": 0.27}, "binding of the last atom, against a lone adatom": {"PBEsol": 0.62, "r²SCAN+rVV10": 0.65, "RPBE": 0.27}, "energy per atom over the bulk metal": {"PBEsol": 0.41, "r²SCAN+rVV10": 0.42, "RPBE": 0.32}, "binding per atom, against free atoms": {"PBEsol": 1.17, "r²SCAN+rVV10": 1.27, "RPBE": 0.42}, "binding against two clusters, of 4 and 2 atoms": {"PBEsol": 0.93, "r²SCAN+rVV10": 1.24, "RPBE": 0.46}, "binding against two clusters, of 3 and 3 atoms": {"PBEsol": 0.95, "r²SCAN+rVV10": 1.02, "RPBE": 0.45}}, "agreement_on_the_sign": {"heaped less flat, for the whole cluster (positive if flat is lower)": "all 3 methods agree", "binding per atom, against lone adatoms": "all 3 methods agree"}, "structures_in_PBEsol": {"surface_cell_ang": [[12.41, 0.0], [0.0, 12.41]], "flat": {"shape": "planar", "raised_atoms": 0, "distances_between_neighbours_ang": [2.5, 2.5, 2.59, 2.59, 2.59, 2.61, 2.62, 2.65, 2.65], "each_atom's_nearest_in_the_slab_ang": ["Ta 2.76", "N 2.43", "Ta 2.76", "N 2.12", "N 2.12", "N 2.45, Ta 2.82"], "heights_over_the_clean_slab's_highest_atom_but_H_ang": [2.4, 2.07, 2.4, 1.74, 1.74, 2.08], "largest_move_of_a_slab_atom_but_H_ang": 0.38, "bader_charge_e": -0.26, "atoms'_Hirshfeld_moments_muB": [0.0, 0.0, 0.0, 0.0, 0.0, 0.0], "moment_of_the_cell_muB": 0.0, "work_function_eV": 4.04, "binding_within_the_cluster_lifted_off_and_frozen_eV": 1.27, "binding_of_that_frozen_cluster_to_the_slab_eV": 5.76, "distance_to_its_periodic_image_ang": 7.0, "atoms_from_its_middle_ang": ["Zn -1.25 -0.34 0.32", "Zn -0.48 2.11 0.00", "Zn 1.25 0.34 0.33", "Zn -3.03 1.46 -0.33", "Zn 3.03 -1.46 -0.33", "Zn 0.49 -2.12 0.01"], "nearest_slab_atoms_ang": ["N 3.06 -1.54 -2.45", "N -3.06 1.57 -2.45", "N -0.09 1.56 -2.34", "N 0.09 -1.53 -2.34", "Ta 1.52 0.15 -2.41", "Ta -1.53 -0.13 -2.41", "Ta 1.47 -3.18 -2.40", "Ta -1.48 3.21 -2.40", "Ta -4.73 0.07 -2.40", "Ta 4.73 -0.05 -2.40", "Ta 4.73 -3.04 -2.41", "Ta -4.74 3.06 -2.41", "Ta 1.47 3.09 -2.44", "Ta -1.47 -3.06 -2.44"]}, "heaped": {"shape": "three-dimensional", "raised_atoms": 1, "distances_between_neighbours_ang": [2.46, 2.47, 2.48, 2.51, 2.53, 2.56, 2.58, 2.62, 2.73, 2.87], "each_atom's_nearest_in_the_slab_ang": ["Ta 4.19", "N 2.74, Ta 2.78", "N 2.38", "Ta 2.85, N 3.17, N 3.18", "N 2.13", "N 2.37"], "heights_over_the_clean_slab's_highest_atom_but_H_ang": [3.7, 2.25, 1.89, 2.35, 1.87, 1.85], "largest_move_of_a_slab_atom_but_H_ang": 0.23, "bader_charge_e": -0.2, "atoms'_Hirshfeld_moments_muB": [0.0, 0.0, 0.0, 0.0, 0.0, 0.0], "moment_of_the_cell_muB": 0.0, "work_function_eV": 3.88, "binding_within_the_cluster_lifted_off_and_frozen_eV": 2.05, "binding_of_that_frozen_cluster_to_the_slab_eV": 4.56, "distance_to_its_periodic_image_ang": 7.7, "atoms_from_its_middle_ang": ["Zn -0.36 0.76 1.38", "Zn -1.06 -1.13 -0.07", "Zn 0.92 -2.66 -0.43", "Zn 1.55 -0.34 0.03", "Zn -1.91 1.33 -0.45", "Zn 0.87 2.03 -0.47"], "nearest_slab_atoms_ang": ["N -2.27 1.20 -2.54", "N 0.97 1.21 -2.68", "N 0.91 -1.88 -2.68", "N -2.17 -1.91 -2.45", "Ta -0.64 -0.25 -2.67", "Ta -0.71 2.77 -2.65", "Ta 2.56 -3.38 -2.65", "Ta 2.59 -0.43 -2.62", "Ta 2.54 2.85 -2.65", "Ta -0.71 -3.51 -2.66", "N 0.92 4.38 -2.59", "N 0.94 -5.02 -2.60", "Ta -3.68 2.83 -2.68", "Ta -3.71 -0.43 -2.71"]}}, "lone_adatom": {"binding_against_the_free_atom_eV": {"PBEsol": 0.69, "r²SCAN+rVV10": 0.81, "RPBE": 0.15}, "in_PBEsol": {"each_atom's_nearest_in_the_slab_ang": ["N 2.71, N 2.72, Ta 2.80, Ta 2.82"], "heights_over_the_clean_slab's_highest_atom_but_H_ang": [1.91], "largest_move_of_a_slab_atom_but_H_ang": 0.08, "bader_charge_e": -0.06, "atoms'_Hirshfeld_moments_muB": [0.0], "moment_of_the_cell_muB": 0.0, "work_function_eV": 3.51}}, "free_atom's_unpaired_electrons": {"PBEsol": 0.0, "r²SCAN+rVV10": 0.0, "RPBE": 0.0}, "bulk_metal_cohesive_energy_eV": {"PBEsol": 1.58, "r²SCAN+rVV10": 1.69, "RPBE": 0.74}, "clean_slab_in_PBEsol": {"work_function_eV": 3.39}, "other_runs": "Those of the lone adatom, the clean slab and the other references are in this pair's record of two atoms, and each smaller cluster's in its own.", "notes_on_the_results": {"doubts": ["With 5 and 6 Zn a learned potential gave a lower structure that came too near its periodic image, such as an endless chain, so a larger cell may hold a lower and longer shape.", "The clean slab is magnetic in r²SCAN+rVV10, which may be an artefact, and the energies there include whatever of that magnetism the metal quenches."]}, "run_times": ["relaxations with a learned potential, and not DFT, 5 runs (102 atoms): 1 to 39 s each on one shared H100.", "search for a cluster's structures on the learned potential PET-MAD-S v1.6.0 (102 atoms): 365 s on 8 vCPUs (Intel Xeon).", "search for a cluster's structures on the learned potential PET-OMat-S v1.0.0 (102 atoms): 447 s on 8 vCPUs (AMD EPYC).", "PBEsol points of a first look at a cluster, in the DFT code, 8 runs (102 atoms): 108 to 282 s each on 8 vCPUs (AMD EPYC, AMD EPYC 9755, Intel Xeon).", "PBEsol points of a first look at a cluster (first steps chosen on PET-MAD-S v1.6.0, corrected to them), in the DFT code, 7 runs (102 atoms): 118 to 255 s each on 8 vCPUs (AMD EPYC, AMD EPYC 9755, Intel Xeon).", "PBEsol points of a first look at a cluster (first steps chosen on PET-OMat-S v1.0.0, corrected to them), in the DFT code, 6 runs (102 atoms): 161 to 220 s each on 8 vCPUs (AMD EPYC, AMD EPYC 9755, Intel Xeon).", "PBEsol points that relax a cluster, in the DFT code, 4 runs (102 atoms): 136 to 599 s each on 8 vCPUs (AMD EPYC, Intel Xeon).", "PBEsol points that relax a cluster (first steps chosen on PET-OMat-S v1.0.0, corrected to them), in the DFT code, 2 runs (102 atoms): 230 to 238 s each on 8 vCPUs (AMD EPYC, Intel Xeon).", "PBEsol points that relax a cluster (first steps chosen on PET-MAD-S v1.6.0, corrected to them), in the DFT code, 2 runs (102 atoms): 301 to 475 s each on 8 vCPUs (Intel Xeon).", "PBEsol points that relax a cluster, with the search for lower states, in the DFT code, 3 runs (102 atoms): 645 to 906 s each on 32 vCPUs (AMD EPYC, Intel Xeon).", "PBEsol points that relax a cluster, with the search for lower states (first steps chosen on PET-MAD-S v1.6.0, corrected to them), in the DFT code (102 atoms): 821 s on 32 vCPUs (AMD EPYC).", "r²SCAN+rVV10 points that relax a cluster, with the search for lower states, in the DFT code, 2 runs (102 atoms): 9,100 to 10,403 s each on 32 vCPUs (AMD EPYC, Intel Xeon).", "RPBE points that relax a cluster, with the search for lower states, in the DFT code, 2 runs (102 atoms): 1,692 to 1,791 s each on 32 vCPUs (AMD EPYC).", "PBEsol single points of a cluster lifted off its slab, with the search for lower states, in the DFT code, 2 runs (6 atoms): 33 to 75 s each on 8 vCPUs (Intel Xeon)."]}